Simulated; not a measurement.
{"series": "Pairs of S on a site of O with a defect on a site of O in β-Ga2O3, at the charge +2", "what_changes": "the partner", "about": "These values are gathered from the members' own records, and the series may have further members that aren't given here. A pair of members is compared in the methods that have both. The methods disagree on it if two put it in opposite orders, each by more than any stated margin, and it's otherwise too close to tell if one is within that margin. Signs are counted likewise. A percentage is null where the mean size is within the margin. Agreement between methods doesn't show that they're right.", "quantities": [{"quantity": "the relaxation volume with the Fermi level tied to the conduction band's edge, in Å³", "methods_and_checks": ["Plane-wave PAW DFT, from supercells' stresses, with each method on its own lattice. Against measurements, and as a share of their mean size, HSE06 missed the volumes of 12 dopants in Si, Ge, GaAs and diamond by 20% on average, the pressure shifts of 16 levels in Si, Ge, GaAs and InP by 19%, and the traceless dipoles of 6 defects in Si and diamond by 26%, with every clear sign right. Most of those levels' shifts are largely the band's own. No other host was checked, and so no oxide or nitride."], "members": [{"member": "S on a site of O", "HSE06": 34.3, "DD-r²SCAN": 33.7, "r²SCAN": 33.8}, {"member": "a vacancy of O", "HSE06": 30.4, "DD-r²SCAN": 29.7, "r²SCAN": 29.6}], "agreement": {"margin": 0.7, "all methods": {"on_each_member's_sign": {"agree": 2, "disagree": 0}, "on_each_pair's_order": {"agree": 1, "disagree": 0}}, "DD-r²SCAN against HSE06": {"on_each_member's_sign": {"agree": 2, "disagree": 0}, "on_each_pair's_order": {"agree": 1, "disagree": 0}, "mean_difference": -0.65, "mean_absolute_difference_as_percent_of_the_mean_size": 2.0, "mean_absolute_difference_in_changes_between_members_as_percent_of_their_mean_size": 2.6}, "r²SCAN against HSE06": {"on_each_member's_sign": {"agree": 2, "disagree": 0}, "on_each_pair's_order": {"agree": 1, "disagree": 0}, "mean_difference": -0.65, "mean_absolute_difference_as_percent_of_the_mean_size": 2.0, "mean_absolute_difference_in_changes_between_members_as_percent_of_their_mean_size": 7.7}}}]}